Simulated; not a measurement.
{"title": "Electromigration through the bulk of Al3Y: activation energies and diffusion coefficients", "crystal": {"formula": "Al3Y", "structure": "D019", "space group": "P6_3/mmc (194)", "r²SCAN conventional cell's edges in Å, and its angles": [6.299, 6.299, 4.569, 90.0, 90.0, 120.0]}, "method": "Plane-wave PAW DFT in our DFT code, in a periodic cell of 96 sites, at the perfect crystal's lattice at 0 K, with no spin–orbit coupling or zero-point energy. The learned potential PET-MAD proposed the starting structures, and gives none of the values. Structures and vibrations are r²SCAN's, without spin, with 0.25 eV of Gaussian smearing and k-points about 0.25 Å⁻¹ apart. Energies are single points on an interpolated mesh that is three times as fine, extrapolated from 0.15 eV of smearing to none, each with a search for lower electronic and magnetic states at 0.29 Å⁻¹. PBEsol and RPBE take those structures, scaled to their own volumes of the crystal. The smooth cutoff's middle is 360 eV in r²SCAN and 360 eV in the others. Each energy is corrected to zero pressure, by r²SCAN's stress and bulk modulus. Saddles are from climbing-image elastic bands, and each carrier counts only the lowest routes that were found.", "lab_check": "This method missed its lab check. The main method differed from the measured values of 12 energies of vacancies' formation and migration by 12% on average; 5 elements' activation energies of self-diffusion by 3% on average; 5 elements' diffusion coefficients at high temperatures by a factor of 6.9 on average (all too low); 7 tracers' activation energies in compounds by 27% on average (5 too high); and 4 tracers' diffusion coefficients in compounds by a factor of 110 on average (all too low). Those are in Al, Co, Cu, Mo, MoSi2, Ni2Si, Ni3Al, NiAl, TiAl and W, and we found no firm value for Ru, Rh or Ir. Only the compounds' tracers were outside our limits. Compounds were taken as exactly stoichiometric, though a slight excess of one element can move their energies by more than these misses.", "our_tests": "In r²SCAN, in five or six crystals of high symmetry, cells of over twice the size moved 24 single defects' formation energies by 2% on average (0.13 eV at most), and 10 vacancies' barriers by 2% (0.08 eV). One of those cells' 9 searches for an interstitial missed its lowest form, by 0.2 eV. Denser k-points moved such energies by under 1% on average, and prefactors by up to threefold. A second search, on another potential, repeated 20 of 20 defects' barriers, and VASP's single points differed on 13 by under 1% on average (0.04 eV at most). A search can still miss a lower form or route. ", "about": "A current moves atoms by biasing their diffusion, and this gives that diffusion through the bulk, from the listed carriers alone. Their walks' count of parallel paths can be threefold off. A narrow line's surfaces and boundaries are usually faster. An activation energy is the slope of an Arrhenius plot at 300 °C, and includes the carrier's formation. An element's D is its drift speed under a unit force on its atoms, times kT. It counts only net transport. Cycles that swap like atoms add nothing to it, so a tracer can diffuse many times faster, with a lower activation energy. The faster element's drift first changes the composition, while a void needs whole formula units to leave, whose D is that with the composition kept. The divacancy has one vacancy of each element, and an antisite's vacancy is on the sites that the antisite has joined. Defects are dilute and in equilibrium, which a real film may be far from at 400 °C or less. All methods take their entropies from r²SCAN's classical harmonic vibrations, with any under 1.0 THz raised to that, and with an even thermal expansion to first order. Electrons' and spins' entropies are left out. A compound's formation energies are effective ones: the slope of the Arrhenius plot of a defect's number at 300 °C, at a fixed composition, which is about zero for the defect that holds an excess. An excess of either element is held in solution, though a real crystal may shed it as another phase. The temperatures stand for a working chip, an accelerated test and the hottest step in making its wiring, at zero pressure. The current's force isn't calculated here.", "by composition": {"stoichiometric": {"in the basal plane": {"each carrier's activation energy at its limiting saddle, eV": {"Al vacancy": {"r²SCAN": 3.73, "PBEsol": 3.45, "RPBE": 3.24}, "Y vacancy": {"r²SCAN": 5.52, "PBEsol": 5.32, "RPBE": 4.88}, "Al antisite with a vacancy": {"r²SCAN": 6.51, "PBEsol": 6.42, "RPBE": 5.82}, "Y antisite with a vacancy": {"r²SCAN": 6.18, "PBEsol": 5.46, "RPBE": 5.33}, "divacancy": {"r²SCAN": 5.74, "PBEsol": 5.72, "RPBE": 5.16}, "Al interstitial": {"r²SCAN": 3.48, "PBEsol": 3.3, "RPBE": 3.15}, "Y interstitial": {"r²SCAN": 7.02, "PBEsol": 6.33, "RPBE": 6.36}}, "Al": {"set mainly, in r²SCAN at 300 °C, by the": "Al interstitial", "activation energy, eV": {"r²SCAN": 3.48, "PBEsol": 3.3, "RPBE": 3.15, "spread": "0.33 eV, or 10% of their mean size"}, "r²SCAN prefactor, cm²/s": 10.0, "r²SCAN activation volume, in atoms' volumes": 0.48, "log10 of D, in cm²/s": {"100 °C": {"r²SCAN": -46.0, "PBEsol": -43.5, "RPBE": -41.5, "spread": 4.5}, "300 °C": {"r²SCAN": -29.6, "PBEsol": -28.0, "RPBE": -26.7, "spread": 2.9}, "400 °C": {"r²SCAN": -25.1, "PBEsol": -23.7, "RPBE": -22.5, "spread": 2.6}}}, "Y": {"set mainly, in r²SCAN at 300 °C, by the": "Y vacancy", "activation energy, eV": {"r²SCAN": 5.52, "PBEsol": 5.44, "RPBE": 4.89, "spread": "0.63 eV, or 12% of their mean size"}, "r²SCAN prefactor, cm²/s": 90.0, "r²SCAN activation volume, in atoms' volumes": 1.61, "log10 of D, in cm²/s": {"100 °C": {"r²SCAN": -72.5, "PBEsol": -69.6, "RPBE": -64.0, "spread": 8.5}, "300 °C": {"r²SCAN": -46.5, "PBEsol": -44.1, "RPBE": -41.0, "spread": 5.5}, "400 °C": {"r²SCAN": -39.3, "PBEsol": -37.0, "RPBE": -34.6, "spread": 4.7}}}, "whole formula units": {"set mainly, in r²SCAN at 300 °C, by the": "Y vacancy", "activation energy, eV": {"r²SCAN": 5.52, "PBEsol": 5.44, "RPBE": 4.89, "spread": "0.63 eV, or 12% of their mean size"}, "r²SCAN prefactor, cm²/s": 400.0, "r²SCAN activation volume, in atoms' volumes": 1.61, "log10 of D, in cm²/s": {"100 °C": {"r²SCAN": -71.9, "PBEsol": -69.0, "RPBE": -63.4, "spread": 8.5}, "300 °C": {"r²SCAN": -45.9, "PBEsol": -43.5, "RPBE": -40.4, "spread": 5.5}, "400 °C": {"r²SCAN": -38.7, "PBEsol": -36.4, "RPBE": -34.0, "spread": 4.7}}}}, "along c": {"each carrier's activation energy at its limiting saddle, eV": {"Al vacancy": {"r²SCAN": 2.53, "PBEsol": 2.43, "RPBE": 2.22}, "Y vacancy": {"r²SCAN": 5.52, "PBEsol": 5.32, "RPBE": 4.88}, "Al antisite with a vacancy": {"r²SCAN": 6.4, "PBEsol": 6.27, "RPBE": 5.7}, "Y antisite with a vacancy": {"r²SCAN": 5.13, "PBEsol": 4.54, "RPBE": 4.42}, "divacancy": {"r²SCAN": 5.04, "PBEsol": 5.05, "RPBE": 4.53}, "Al interstitial": {"r²SCAN": 3.67, "PBEsol": 3.54, "RPBE": 3.33}, "Y interstitial": {"r²SCAN": 7.02, "PBEsol": 6.17, "RPBE": 6.09}}, "Al": {"set mainly, in r²SCAN at 300 °C, by the": "Al vacancy", "activation energy, eV": {"r²SCAN": 2.53, "PBEsol": 2.43, "RPBE": 2.22, "spread": "0.32 eV, or 13% of their mean size"}, "r²SCAN prefactor, cm²/s": 0.2, "r²SCAN activation volume, in atoms' volumes": 0.79, "log10 of D, in cm²/s": {"100 °C": {"r²SCAN": -34.9, "PBEsol": -33.5, "RPBE": -30.6, "spread": 4.3}, "300 °C": {"r²SCAN": -23.0, "PBEsol": -22.0, "RPBE": -20.2, "spread": 2.8}, "400 °C": {"r²SCAN": -19.6, "PBEsol": -18.9, "RPBE": -17.3, "spread": 2.3}}}, "Y": {"set mainly, in r²SCAN at 300 °C, by the": "Y antisite with a vacancy", "activation energy, eV": {"r²SCAN": 5.13, "PBEsol": 4.54, "RPBE": 4.42, "spread": "0.71 eV, or 15% of their mean size"}, "r²SCAN prefactor, cm²/s": 200.0, "r²SCAN activation volume, in atoms' volumes": 0.61, "log10 of D, in cm²/s": {"100 °C": {"r²SCAN": -66.9, "PBEsol": -59.0, "RPBE": -57.4, "spread": 9.5}, "300 °C": {"r²SCAN": -42.7, "PBEsol": -37.6, "RPBE": -36.5, "spread": 6.2}, "400 °C": {"r²SCAN": -36.0, "PBEsol": -31.7, "RPBE": -30.8, "spread": 5.2}}}, "whole formula units": {"set mainly, in r²SCAN at 300 °C, by the": "Y antisite with a vacancy", "activation energy, eV": {"r²SCAN": 5.13, "PBEsol": 4.54, "RPBE": 4.42, "spread": "0.71 eV, or 15% of their mean size"}, "r²SCAN prefactor, cm²/s": 900.0, "r²SCAN activation volume, in atoms' volumes": 0.61, "log10 of D, in cm²/s": {"100 °C": {"r²SCAN": -66.3, "PBEsol": -58.4, "RPBE": -56.8, "spread": 9.5}, "300 °C": {"r²SCAN": -42.1, "PBEsol": -37.0, "RPBE": -35.9, "spread": 6.2}, "400 °C": {"r²SCAN": -35.4, "PBEsol": -31.1, "RPBE": -30.2, "spread": 5.2}}}}}, "0.2 at.% more Al": {"in the basal plane": {"each carrier's activation energy at its limiting saddle, eV": {"Al vacancy": {"r²SCAN": 4.14, "PBEsol": 3.85, "RPBE": 3.6}, "Y vacancy": {"r²SCAN": 4.29, "PBEsol": 4.12, "RPBE": 3.81}, "Al antisite with a vacancy": {"r²SCAN": 3.67, "PBEsol": 3.63, "RPBE": 3.31}, "Y antisite with a vacancy": {"r²SCAN": 8.22, "PBEsol": 7.46, "RPBE": 7.13}, "divacancy": {"r²SCAN": 4.92, "PBEsol": 4.92, "RPBE": 4.44}, "Al interstitial": {"r²SCAN": 3.07, "PBEsol": 2.9, "RPBE": 2.79}, "Y interstitial": {"r²SCAN": 8.24, "PBEsol": 7.53, "RPBE": 7.43}}, "Al": {"set mainly, in r²SCAN at 300 °C, by the": "Al interstitial", "activation energy, eV": {"r²SCAN": 3.07, "PBEsol": 2.9, "RPBE": 2.79, "spread": "0.28 eV, or 10% of their mean size"}, "r²SCAN prefactor, cm²/s": 2.0, "r²SCAN activation volume, in atoms' volumes": 0.33, "log10 of D, in cm²/s": {"100 °C": {"r²SCAN": -41.3, "PBEsol": -38.9, "RPBE": -37.5, "spread": 3.8}, "300 °C": {"r²SCAN": -26.8, "PBEsol": -25.3, "RPBE": -24.3, "spread": 2.5}, "400 °C": {"r²SCAN": -22.8, "PBEsol": -21.5, "RPBE": -20.7, "spread": 2.1}}}, "Y": {"set mainly, in r²SCAN at 300 °C, by the": "Al antisite with a vacancy", "activation energy, eV": {"r²SCAN": 3.66, "PBEsol": 3.62, "RPBE": 3.3, "spread": "0.36 eV, or 10% of their mean size"}, "r²SCAN prefactor, cm²/s": 0.003, "r²SCAN activation volume, in atoms' volumes": 1.22, "log10 of D, in cm²/s": {"100 °C": {"r²SCAN": -51.9, "PBEsol": -51.4, "RPBE": -47.1, "spread": 4.8}, "300 °C": {"r²SCAN": -34.6, "PBEsol": -34.3, "RPBE": -31.5, "spread": 3.1}, "400 °C": {"r²SCAN": -29.9, "PBEsol": -29.5, "RPBE": -27.2, "spread": 2.7}}}, "whole formula units": {"set mainly, in r²SCAN at 300 °C, by the": "Al antisite with a vacancy", "activation energy, eV": {"r²SCAN": 3.66, "PBEsol": 3.62, "RPBE": 3.3, "spread": "0.36 eV, or 10% of their mean size"}, "r²SCAN prefactor, cm²/s": 0.01, "r²SCAN activation volume, in atoms' volumes": 1.22, "log10 of D, in cm²/s": {"100 °C": {"r²SCAN": -51.3, "PBEsol": -50.8, "RPBE": -46.5, "spread": 4.8}, "300 °C": {"r²SCAN": -34.0, "PBEsol": -33.7, "RPBE": -30.9, "spread": 3.1}, "400 °C": {"PBEsol": -28.9, "RPBE": -26.6}}}}, "along c": {"each carrier's activation energy at its limiting saddle, eV": {"Al vacancy": {"r²SCAN": 2.94, "PBEsol": 2.83, "RPBE": 2.57}, "Y vacancy": {"r²SCAN": 4.29, "PBEsol": 4.12, "RPBE": 3.81}, "Al antisite with a vacancy": {"r²SCAN": 3.55, "PBEsol": 3.47, "RPBE": 3.18}, "Y antisite with a vacancy": {"r²SCAN": 7.17, "PBEsol": 6.54, "RPBE": 6.22}, "divacancy": {"r²SCAN": 4.23, "PBEsol": 4.25, "RPBE": 3.81}, "Al interstitial": {"r²SCAN": 3.26, "PBEsol": 3.14, "RPBE": 2.97}, "Y interstitial": {"r²SCAN": 8.24, "PBEsol": 7.37, "RPBE": 7.16}}, "Al": {"set mainly, in r²SCAN at 300 °C, by the": "Al vacancy", "activation energy, eV": {"r²SCAN": 2.94, "PBEsol": 2.83, "RPBE": 2.57, "spread": "0.37 eV, or 13% of their mean size"}, "r²SCAN prefactor, cm²/s": 1.0, "r²SCAN activation volume, in atoms' volumes": 0.94, "log10 of D, in cm²/s": {"100 °C": {"r²SCAN": -39.6, "PBEsol": -38.1, "RPBE": -34.7, "spread": 4.9}, "300 °C": {"r²SCAN": -25.8, "PBEsol": -24.8, "RPBE": -22.5, "spread": 3.3}, "400 °C": {"r²SCAN": -21.9, "PBEsol": -21.1, "RPBE": -19.2, "spread": 2.7}}}, "Y": {"set mainly, in r²SCAN at 300 °C, by the": "Al antisite with a vacancy", "activation energy, eV": {"r²SCAN": 3.56, "PBEsol": 3.47, "RPBE": 3.18, "spread": "0.38 eV, or 11% of their mean size"}, "r²SCAN prefactor, cm²/s": 0.01, "r²SCAN activation volume, in atoms' volumes": 1.16, "log10 of D, in cm²/s": {"100 °C": {"r²SCAN": -50.0, "PBEsol": -48.8}, "300 °C": {"r²SCAN": -33.2, "PBEsol": -32.4}, "400 °C": {"r²SCAN": -28.6, "PBEsol": -27.9}}}, "whole formula units": {"set mainly, in r²SCAN at 300 °C, by the": "Al antisite with a vacancy", "activation energy, eV": {"r²SCAN": 3.56, "PBEsol": 3.47, "RPBE": 3.18, "spread": "0.38 eV, or 11% of their mean size"}, "r²SCAN prefactor, cm²/s": 0.05, "r²SCAN activation volume, in atoms' volumes": 1.16, "log10 of D, in cm²/s": {"100 °C": {"r²SCAN": -49.4, "PBEsol": -48.2}, "300 °C": {"r²SCAN": -32.6, "PBEsol": -31.8}, "400 °C": {"r²SCAN": -28.0, "PBEsol": -27.3}}}}}, "0.2 at.% more Y": {"in the basal plane": {"each carrier's activation energy at its limiting saddle, eV": {"Al vacancy": {"r²SCAN": 3.0, "PBEsol": 2.82, "RPBE": 2.62}, "Y vacancy": {"r²SCAN": 7.7, "PBEsol": 7.2, "RPBE": 6.73}, "Al antisite with a vacancy": {"r²SCAN": 11.62, "PBEsol": 10.8, "RPBE": 10.13}, "Y antisite with a vacancy": {"r²SCAN": 2.54, "PBEsol": 2.33, "RPBE": 2.25}, "divacancy": {"r²SCAN": 7.19, "PBEsol": 6.97, "RPBE": 6.39}, "Al interstitial": {"r²SCAN": 4.21, "PBEsol": 3.92, "RPBE": 3.76}, "Y interstitial": {"r²SCAN": 4.83, "PBEsol": 4.45, "RPBE": 4.51}}, "Al": {"set mainly, in r²SCAN at 300 °C, by the": "Y antisite with a vacancy", "activation energy, eV": {"r²SCAN": 2.55, "PBEsol": 2.35, "RPBE": 2.28, "spread": "0.27 eV, or 11% of their mean size"}, "r²SCAN prefactor, cm²/s": 0.002, "r²SCAN activation volume, in atoms' volumes": 0.49, "log10 of D, in cm²/s": {"100 °C": {"r²SCAN": -37.1, "PBEsol": -34.6, "RPBE": -33.2, "spread": 3.9}, "300 °C": {"r²SCAN": -25.0, "PBEsol": -23.5, "RPBE": -22.5, "spread": 2.5}, "400 °C": {"r²SCAN": -21.7, "PBEsol": -20.5, "RPBE": -19.5, "spread": 2.2}}}, "Y": {"set mainly, in r²SCAN at 300 °C, by the": "Y antisite with a vacancy", "activation energy, eV": {"r²SCAN": 2.55, "PBEsol": 2.35, "RPBE": 2.27, "spread": "0.28 eV, or 12% of their mean size"}, "r²SCAN prefactor, cm²/s": 0.002, "r²SCAN activation volume, in atoms' volumes": 0.49, "log10 of D, in cm²/s": {"100 °C": {"r²SCAN": -37.2, "PBEsol": -34.7, "RPBE": -33.3, "spread": 3.9}, "300 °C": {"r²SCAN": -25.2, "PBEsol": -23.7, "RPBE": -22.6, "spread": 2.6}, "400 °C": {"r²SCAN": -21.9, "PBEsol": -20.6, "RPBE": -19.7, "spread": 2.2}}}, "whole formula units": {"set mainly, in r²SCAN at 300 °C, by the": "Al vacancy", "activation energy, eV": {"r²SCAN": 3.0, "PBEsol": 2.82, "RPBE": 2.62, "spread": "0.38 eV, or 14% of their mean size"}, "r²SCAN prefactor, cm²/s": 0.07, "r²SCAN activation volume, in atoms' volumes": 0.93, "log10 of D, in cm²/s": {"100 °C": {"r²SCAN": -41.7, "PBEsol": -39.3, "RPBE": -36.6, "spread": 5.1}, "300 °C": {"r²SCAN": -27.5, "PBEsol": -26.0, "RPBE": -24.2, "spread": 3.3}, "400 °C": {"r²SCAN": -23.6, "PBEsol": -22.3, "RPBE": -20.8, "spread": 2.8}}}}, "along c": {"each carrier's activation energy at its limiting saddle, eV": {"Al vacancy": {"r²SCAN": 1.8, "PBEsol": 1.8, "RPBE": 1.6}, "Y vacancy": {"r²SCAN": 7.7, "PBEsol": 7.2, "RPBE": 6.73}, "Al antisite with a vacancy": {"r²SCAN": 11.51, "PBEsol": 10.65, "RPBE": 10.0}, "Y antisite with a vacancy": {"r²SCAN": 1.49, "PBEsol": 1.41, "RPBE": 1.34}, "divacancy": {"r²SCAN": 6.5, "PBEsol": 6.3, "RPBE": 5.76}, "Al interstitial": {"r²SCAN": 4.4, "PBEsol": 4.16, "RPBE": 3.94}, "Y interstitial": {"r²SCAN": 4.83, "PBEsol": 4.3, "RPBE": 4.24}}, "Al": {"set mainly, in r²SCAN at 300 °C, by the": "Y antisite with a vacancy", "activation energy, eV": {"r²SCAN": 1.57, "PBEsol": 1.45, "RPBE": 1.46, "spread": "0.12 eV, or 8% of their mean size"}, "r²SCAN prefactor, cm²/s": 0.0003, "r²SCAN activation volume, in atoms' volumes": 0.42, "log10 of D, in cm²/s": {"100 °C": {"r²SCAN": -24.5, "PBEsol": -23.6, "RPBE": -22.4, "spread": 2.1}, "300 °C": {"r²SCAN": -17.3, "PBEsol": -16.9, "RPBE": -15.8, "spread": 1.5}, "400 °C": {"r²SCAN": -15.2, "PBEsol": -15.0, "RPBE": -13.8, "spread": 1.4}}}, "Y": {"set mainly, in r²SCAN at 300 °C, by the": "Y antisite with a vacancy", "activation energy, eV": {"r²SCAN": 1.49, "PBEsol": 1.42, "RPBE": 1.34, "spread": "0.15 eV, or 11% of their mean size"}, "r²SCAN prefactor, cm²/s": 4e-05, "r²SCAN activation volume, in atoms' volumes": 0.31, "log10 of D, in cm²/s": {"100 °C": {"r²SCAN": -24.6, "PBEsol": -23.7, "RPBE": -22.5, "spread": 2.1}, "300 °C": {"r²SCAN": -17.5, "PBEsol": -17.1, "RPBE": -16.2, "spread": 1.3}, "400 °C": {"r²SCAN": -15.6, "PBEsol": -15.2, "RPBE": -14.4, "spread": 1.2}}}, "whole formula units": {"set mainly, in r²SCAN at 300 °C, by the": "Al vacancy", "activation energy, eV": {"r²SCAN": 1.79, "PBEsol": 1.8, "RPBE": 1.57, "spread": "0.23 eV, or 13% of their mean size"}, "r²SCAN prefactor, cm²/s": 0.003, "r²SCAN activation volume, in atoms' volumes": 0.75, "log10 of D, in cm²/s": {"100 °C": {"r²SCAN": -26.7, "PBEsol": -26.7, "RPBE": -24.0, "spread": 2.7}, "300 °C": {"r²SCAN": -18.2, "PBEsol": -18.2, "RPBE": -16.5, "spread": 1.7}, "400 °C": {"r²SCAN": -15.9, "PBEsol": -15.9, "RPBE": -14.4, "spread": 1.5}}}}}}, "for reference, copper, calculated alike": {"set mainly, in r²SCAN at 300 °C, by the": "Cu vacancy", "activation energy, eV": {"r²SCAN": 1.96, "PBEsol": 2.07, "RPBE": 1.68, "spread": "0.39 eV, or 20% of their mean size"}, "r²SCAN prefactor, cm²/s": 0.05, "r²SCAN activation volume, in atoms' volumes": 0.83, "log10 of D, in cm²/s": {"100 °C": {"r²SCAN": -27.8, "PBEsol": -29.3, "RPBE": -24.1, "spread": 5.2}, "300 °C": {"r²SCAN": -18.6, "PBEsol": -19.5, "RPBE": -16.1, "spread": 3.4}, "400 °C": {"r²SCAN": -16.0, "PBEsol": -16.8, "RPBE": -13.9, "spread": 2.9}}}, "doubts": ["Some of these results are doubtful; see the notes after them."], "notes_on_the_results": {"doubts": ["For the Y vacancy: One of its main hops, in some method, has a prefactor that is about a hundredfold or more from our hops' median. We haven't tested whether the harmonic approximation holds there, so what it carries may be far off.", "For the Al antisite with a vacancy: The potential's search left paths untried or unsettled that might be lower. One of its main hops, in some method, has a prefactor that is about a hundredfold or more from our hops' median. We haven't tested whether the harmonic approximation holds there, so what it carries may be far off.", "For the divacancy: The potential's search left paths untried or unsettled that might be lower.", "For the Al interstitial: The potential's search left paths untried or unsettled that might be lower along c.", "For the Y interstitial: The potential's search left paths untried or unsettled that might be lower."]}}